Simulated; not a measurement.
{"property": "nucleation of a metal on a surface: a small cluster, flat against heaped", "metal": "In", "atoms": 3, "substrate": "monolayer MoS₂", "series": ["In clusters on monolayer MoS₂, by the number of atoms", "Clusters of 3 atoms on monolayer MoS₂, by the metal", "Clusters of 3 In atoms, by the substrate"], "slab": "It's one free-standing layer. Its cell has 48 atoms.", "method": "Plane-wave PAW DFT in our DFT code, with a dipole correction, a 2×2 k-mesh and 0.03 eV of Gaussian smearing, from which the energies are extrapolated to none. r²SCAN+rVV10 (cutoff 450 eV) chose the structures. PBEsol (420 eV) and rev-vdW-DF2 (420 eV) relaxed those again wherever they give a value, with no wider search. Each of these has its own lattice constant. In our DFT code each final energy had a search for lower electronic states with collinear spins, which doesn't try every magnetic order. There is no spin–orbit, zero-point or thermal term, and no vibrations were calculated. The free atom is in each method's lowest state, which needn't be the real atom's.", "search": "The learned potentials PET-MAD-S v1.6.0 and PET-OMat-S v1.0.0 (with D3) and a third one relaxed 370 random, grown and altered starts, and any that split or came within 4.3 Å of its periodic image was dropped. r²SCAN+rVV10 at 450 eV on a 1×1 k-mesh shifted off Γ began to relax 16 of their low structures, and went on with 11, of which 5 had the full settings. A potential also chose some of the relaxations' steps, but every structure here ends on DFT's own forces (at most 0.06 eV/Å, or 0.08 in the other relaxed methods).", "definitions": "A cluster is heaped if an atom sits on top of others, or stands over 1.2 Å above one and clearly further from the slab, so an upright one counts. Any other is called flat, and can be tilted, puckered or even three-dimensional. Either may be a saddle. One under which a bond of the slab has parted counts apart, as reacted. Reactions, alloying and defects weren't searched for. But for their difference, the energies are of the lower of flat and heaped, and a positive binding is a gain.", "known_errors": "This method missed our own marks against measurements. In r²SCAN+rVV10, dimers' binding on metals had a median error of 47% (0.09 eV; always guessing the measured median gives 34%), too strong in 6 of 14, with the right sign in 10 of 11 changes over 0.1 eV. Lone atoms' binding, nearly all on metals, had a median error of 26% (0.53 eV; always guessing the measured median gives 15%), too strong in 21 of 26, with the right sign in 48 of 62 changes over 0.1 eV. Whether the flat cluster of six is the lower gave the observed wetting in 50 of 59 pairs, and wrongly said 'wets' in 9 and 'does not wet' in 0, while guessing that metals alone are wetted gets 50. No nitride, silica or passivated face was among these. A search of twice the effort from another seed, on 25 random pairs of this sort, ended over 0.1 eV lower for 8 of 129 structures and as much higher for 1 (by at most 1.2 eV, or 11% of that one's binding against free atoms). It found 6 forms that the first hadn't, and missed 3. With a denser mesh (and a metal one layer thicker) or a wider sheet, the binding per atom of 12 clusters of four against free atoms moved by at most 0.09 eV (2%). Heaped less flat moved by at most 0.11 eV (10% of its mean size), but for one case whose new search missed the lowest heap, by 2.0 eV.", "doubts": ["Some of these results are doubtful; see the notes after them."], "energies_eV": {"heaped less flat, for the whole cluster (positive if flat is lower)": {"r²SCAN+rVV10": 0.51, "PBEsol": 0.46, "rev-vdW-DF2": 0.53}, "binding per atom, against lone adatoms": {"r²SCAN+rVV10": 0.24, "PBEsol": 0.32, "rev-vdW-DF2": 0.25}, "binding of the last atom, against a lone adatom": {"r²SCAN+rVV10": 0.54, "PBEsol": 0.62, "rev-vdW-DF2": 0.54}, "binding per atom, against free atoms": {"r²SCAN+rVV10": 1.58, "PBEsol": 1.62, "rev-vdW-DF2": 1.54}}, "agreement_on_the_sign": {"heaped less flat, for the whole cluster (positive if flat is lower)": "all 3 methods agree", "binding per atom, against lone adatoms": "all 3 methods agree"}, "changes_of_form": ["Of the heaped structures that r²SCAN+rVV10 followed, 5 became flat. So the one that is given may be barely stable, or a saddle."], "structures_in_r²SCAN+rVV10": {"surface_cell_ang": [[12.69, 0.0], [6.34, 10.99]], "flat": {"shape": "planar", "raised_atoms": 0, "distances_between_neighbours_ang": [3.08, 3.1], "each_atom's_nearest_in_the_slab_ang": ["S 2.69", "S 2.88, S 3.01", "S 2.90, S 2.95"], "heights_over_the_clean_slab's_highest_atom_but_H_ang": [2.66, 2.46, 2.44], "largest_move_of_a_slab_atom_but_H_ang": 0.04, "bader_charge_e": 0.94, "atoms'_Hirshfeld_moments_muB": [0.4, 0.2, 0.1], "moment_of_the_cell_muB": 1.0, "highest_filled_and_lowest_empty_level_on_the_mesh_from_the_vacuum_eV": [-3.79, -3.6], "binding_within_the_cluster_lifted_off_and_frozen_eV": 2.81, "binding_of_that_frozen_cluster_to_the_slab_eV": 1.94, "distance_to_its_periodic_image_ang": 7.3, "atoms_from_its_middle_ang": ["In 0.86 0.48 0.14", "In -1.74 2.13 -0.06", "In 0.88 -2.61 -0.08"], "nearest_slab_atoms_ang": ["S 0.84 0.48 -2.54", "S -0.74 3.21 -2.53", "S 2.42 -2.25 -2.52", "S -0.75 -2.26 -2.52", "S -2.33 0.48 -2.51"]}, "heaped": {"shape": "planar", "raised_atoms": 1, "distances_between_neighbours_ang": [2.96, 2.97, 3.5], "each_atom's_nearest_in_the_slab_ang": ["S 2.92, S 3.01", "S 5.13", "S 2.80"], "heights_over_the_clean_slab's_highest_atom_but_H_ang": [2.51, 4.95, 2.61], "largest_move_of_a_slab_atom_but_H_ang": 0.03, "bader_charge_e": 0.67, "atoms'_Hirshfeld_moments_muB": [0.6, 0.7, 0.6], "moment_of_the_cell_muB": 3.0, "highest_filled_and_lowest_empty_level_on_the_mesh_from_the_vacuum_eV": [-3.98, -3.7], "binding_within_the_cluster_lifted_off_and_frozen_eV": 3.15, "binding_of_that_frozen_cluster_to_the_slab_eV": 1.1, "distance_to_its_periodic_image_ang": 9.4, "atoms_from_its_middle_ang": ["In -1.26 -1.17 -0.85", "In -0.10 0.04 1.59", "In 1.37 1.13 -0.75"], "nearest_slab_atoms_ang": ["S 1.21 0.16 -3.37", "S -1.96 0.15 -3.35", "S -0.38 -2.58 -3.35"]}}, "lone_adatom": {"binding_against_the_free_atom_eV": {"r²SCAN+rVV10": 1.34, "PBEsol": 1.3, "rev-vdW-DF2": 1.29}, "in_r²SCAN+rVV10": {"each_atom's_nearest_in_the_slab_ang": ["S 2.85, S 2.85, S 2.93"], "heights_over_the_clean_slab's_highest_atom_but_H_ang": [2.2], "largest_move_of_a_slab_atom_but_H_ang": 0.09, "bader_charge_e": 0.7, "atoms'_Hirshfeld_moments_muB": [0.1], "moment_of_the_cell_muB": 1.0, "highest_filled_and_lowest_empty_level_on_the_mesh_from_the_vacuum_eV": [-3.69, -3.57]}}, "free_atom's_unpaired_electrons": {"r²SCAN+rVV10": 1.0, "PBEsol": 1.0, "rev-vdW-DF2": 1.0, "HSE06+D3(BJ)": 1.0, "r²SCAN+rVV10 in VASP": 1.0}, "clean_slab_in_r²SCAN+rVV10": {"band_edges_from_the_vacuum_on_a_3x3_mesh_through_Gamma_eV": [-6.16, -4.39]}, "other_runs": "Those of the lone adatom, the clean slab and the other references are in this pair's record of two atoms, and each smaller cluster's in its own.", "notes_on_the_results": {"doubts": ["The program questioned the state or energy of the lone adatom in HSE06+D3(BJ) (dispersion_reference_change) and the flat cluster of 2 in HSE06+D3(BJ) (dispersion_reference_change)."]}, "run_times": ["relaxations with a learned potential, and not DFT, 4 runs (51 atoms): 1 to 9 s each on one shared H100.", "search for a cluster's structures on the learned potential PET-MAD-S v1.6.0 (51 atoms): 136 s on 8 vCPUs (Intel Xeon).", "search for a cluster's structures on the learned potential PET-OMat-S v1.0.0 (51 atoms): 153 s on 8 vCPUs (Intel Xeon).", "r²SCAN+rVV10 points of a first look at a cluster, in our DFT code, 10 runs (51 atoms): 55 to 180 s each on 8 vCPUs (AMD EPYC, AMD EPYC 9755, Intel Xeon).", "r²SCAN+rVV10 points of a first look at a cluster (first steps chosen on PET-MAD-S v1.6.0, corrected to them), in our DFT code, 2 runs (51 atoms): 126 to 147 s each on 8 vCPUs (AMD EPYC 9755).", "r²SCAN+rVV10 points of a first look at a cluster (first steps chosen on PET-OMat-S v1.0.0, corrected to them), in our DFT code, 4 runs (51 atoms): 86 to 268 s each on 8 vCPUs (AMD EPYC, Intel Xeon).", "r²SCAN+rVV10 points that relax a cluster, in our DFT code, 8 runs (51 atoms): 85 to 4,591 s each on 8 vCPUs (AMD EPYC, AMD EPYC 9755, Intel Xeon).", "r²SCAN+rVV10 points that relax a cluster (first steps chosen on PET-OMat-S v1.0.0, corrected to them), in our DFT code, 3 runs (51 atoms): 139 to 959 s each on 8 vCPUs (AMD EPYC, Intel Xeon).", "r²SCAN+rVV10 points that relax a cluster, with the search for lower states (first steps chosen on PET-OMat-S v1.0.0, corrected to them), in our DFT code, 2 runs (51 atoms): 282 to 1,751 s each on 16 vCPUs (AMD EPYC, AMD EPYC 9755).", "r²SCAN+rVV10 points that relax a cluster, with the search for lower states, in our DFT code, 4 runs (51 atoms): 250 to 1,381 s each on 16 vCPUs (AMD EPYC, AMD EPYC 9755, Intel Xeon 6975P-C).", "PBEsol points that relax a cluster, with the search for lower states (first steps chosen on PET-OMat-S v1.0.0, corrected to them), in our DFT code (51 atoms): 134 s on 16 vCPUs (Intel Xeon).", "rev-vdW-DF2 points that relax a cluster, with the search for lower states (first steps chosen on PET-OMat-S v1.0.0, corrected to them), in our DFT code (51 atoms): 189 s on 16 vCPUs (AMD EPYC).", "r²SCAN+rVV10 single points of a cluster lifted off its slab, with the search for lower states, in our DFT code, 2 runs (3 atoms): 154 to 239 s each on 8 vCPUs (AMD EPYC 9755, Intel Xeon).", "PBEsol points that relax a cluster, with the search for lower states, in our DFT code (51 atoms): 292 s on 16 vCPUs (Intel Xeon).", "rev-vdW-DF2 points that relax a cluster, with the search for lower states, in our DFT code (51 atoms): 306 s on 16 vCPUs (AMD EPYC 9755)."]}